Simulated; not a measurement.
{"formula": "NaCm(SeO4)2", "space_group": "P-1", "property": "Bader charges", "method": {"name": "r²SCAN, with Bader's analysis of the density", "program": "our DFT code", "known_error": "In our tests on over 100 crystals, our DFT code's and VASP's mean charges of an element differed by 0.01 e in the median, and by about 0.3 e at most, in perchlorates, where our DFT code's match a calculation with all the electrons."}, "notes": ["Sites are numbered by element in the order of the structure's list, and are given only where an element's atoms differ by 0.05 e or more.", "A Bader charge is not an oxidation state: in a salt it's usually smaller, and in an alloy it also counts how the atoms share the space.", "Our own script averages the atoms' charges, and gives any maximum of the density on a bond between two like atoms of a non-metal or metalloid to those atoms.", "The values leave out spin–orbit coupling.", "The remaining notes are on the crystal's structure and ground state.", "Nearly all the compounds of Cm from which the hull is built are copies of like elements' compounds, so a missing competing phase is likelier than usual.", "The gap in r²SCAN is typically 20 to 30% too narrow, by our tests.", "With spin–orbit coupling a gap in r²SCAN is usually too narrow, so it needn't be nearer the real one than the gap without.", "r²SCAN can choose the wrong magnetic order, or give one to a crystal that really has none."], "caution": "The crystal's structure or ground state is in some doubt; see the notes after the results.", "structure": {"cell": {"a": 6.58, "b": 7.08, "c": 7.319, "alpha": 80.62, "beta": 83.31, "gamma": 89.51}, "sites": [["Na", "2i", 0.0728, 0.1912, 0.221], ["Cm", "2i", 0.3546, 0.6937, 0.3025], ["Se", "2i", 0.134, 0.3133, 0.7164], ["Se", "2i", 0.4282, 0.7844, 0.789], ["O", "2i", 0.0071, 0.8547, 0.3407], ["O", "2i", 0.0342, 0.5156, 0.2641], ["O", "2i", 0.2562, 0.2415, 0.8966], ["O", "2i", 0.2748, 0.794, 0.9815], ["O", "2i", 0.2842, 0.7859, 0.6197], ["O", "2i", 0.3241, 0.3863, 0.5492], ["O", "2i", 0.4099, 0.0335, 0.2596], ["O", "2i", 0.4333, 0.4086, 0.1821]], "relaxed_in": "r²SCAN", "starting_structure": "a guess, made by putting other elements into another crystal's structure, with its cell estimated from like compounds, by learned potentials and a fit to DFT's volumes"}, "values": {"mean_charges_e": {"Na": 0.91, "Cm": 2.29, "Se": 2.98, "O": -1.15}, "charges_of_unlike_sites_e": {"Se1": 2.95, "Se2": 3.02, "O1": -1.14, "O2": -1.14, "O3": -1.11, "O4": -1.15, "O5": -1.15, "O6": -1.17, "O7": -1.17, "O8": -1.14}, "mean_basin_volumes_Å3": {"Na": 9.2, "Cm": 16.5, "Se": 8.1, "O": 15.6}}, "ground_state": {"method": "r²SCAN", "program": "our DFT code", "energy_above_hull_meV_per_atom": 0, "magnetic_order": "antiferromagnetic", "kind_of_order_is_decided_in_this_method": false}, "notes_on_the_results": {"notes": ["The remaining notes are on the crystal's structure and ground state.", "The magnetic order is undecided, since the lowest states are too close to rank with confidence.", "The gap depends on the order: in r²SCAN and on the same k-points, another state, with a net moment of 7.0 μB per formula unit, has a gap that is 0.15 eV narrower."]}, "run_times": {"this_property": ["Our DFT code, r²SCAN single point with Bader charges (24 atoms, 120 k-points, spin-polarised): 2.4 min on 16 vCPUs (Intel Xeon)."]}}